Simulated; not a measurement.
{"formula": "Sr6FeN5", "space_group": "P6_3/mcm", "property": "Bader charges", "method": {"name": "r²SCAN, with Bader's analysis of the density", "program": "our DFT code", "known_error": "In our tests on over 100 crystals, our DFT code's and VASP's mean charges of an element differed by 0.01 e in the median, and by about 0.3 e at most, in perchlorates, where our DFT code's match a calculation with all the electrons."}, "notes": ["Sites are numbered by element in the order of the structure's list, and are given only where an element's atoms differ by 0.05 e or more.", "A Bader charge is not an oxidation state: in a salt it's usually smaller, and in an alloy it also counts how the atoms share the space.", "Our own script averages the atoms' charges, and gives any maximum of the density on a bond between two like atoms of a non-metal or metalloid to those atoms.", "The remaining notes are on the crystal's structure and ground state.", "r²SCAN can choose the wrong magnetic order, or give one to a crystal that really has none."], "caution": "The crystal's structure or ground state is in some doubt; see the notes after the results.", "structure": {"cell": {"a": 6.606, "c": 13.06}, "sites": [["Sr", "12k", 0.3975, 0, 0.1221], ["Fe", "2a", 0, 0, 0.25], ["N", "4d", "1/3", "2/3", 0], ["N", "6g", 0.727, 0, 0.25]], "relaxed_in": "r²SCAN", "starting_structure": "a guess, made by putting other elements into another crystal's structure, and relaxing or resizing it with learned potentials"}, "values": {"mean_charges_e": {"Sr": 1.4, "Fe": 0.79, "N": -1.84}, "charges_of_unlike_sites_e": {"N1": -2.02, "N2": -1.71}, "mean_basin_volumes_Å3": {"Sr": 19.8, "Fe": 19.1, "N": 21.8}}, "ground_state": {"method": "r²SCAN", "program": "our DFT code", "energy_above_hull_meV_per_atom": 19, "magnetic_order": "antiferromagnetic", "kind_of_order_is_decided_in_this_method": false}, "notes_on_the_results": {"notes": ["The remaining notes are on the crystal's structure and ground state.", "A distortion to a lower symmetry shifts atoms by up to 0.09 Å, which is averaged out in the structure that is given.", "Without a U, the gap in r²SCAN of a compound with moments on an open d shell can be several times too narrow."]}, "run_times": {"this_property": ["Our DFT code, r²SCAN single point with Bader charges (96 atoms, 48 k-points, spin-polarised): 14 min on 32 vCPUs (AMD EPYC)."]}}